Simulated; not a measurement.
{"material": "I4₁/amd YSi₂(101) on P6₃/m Si₃N₄(10-10)", "family": "metals on semiconductors and insulators", "design": {"substrate": "Si3N4", "film": "YSi2", "fit": 1}, "method": "One abrupt interface between two stoichiometric slabs in vacuum, at 0 K, with the film strained to the substrate. Indices are on the axes of each space group's standard setting. Each crystal was relaxed beforehand in r²SCAN+rVV10 in VASP. The learned potential PET-MAD ranked its faces and endings, and with D3 chose the arrangement, and but for magnetic metals and some other magnets set the film's thinning and inner displacements and each slab's far face, which DFT holds as they are. r²SCAN+rVV10 in our DFT code (PAW, 480 eV, dipole correction) relaxed up to 6 Å on each side of the interface, and the same atoms of each slab alone, for up to three pairs of endings. The values are those of the pair with the highest work of separation less the cost of its two cuts, which is the potential's less what the bare slabs gain in DFT. Band edges are those of the unstrained bulk crystals in HSE06, plus any spin–orbit shift from r²SCAN in VASP, lined up by the atoms' potentials in each slab's middle, and followed to the interface along any field there.", "check_against_measurements": {"summary": "The barriers were compared with published measurements on 249 pairs, whatever face was measured and with a pair's two barriers related by its measured gap, and were 0.45 eV off for electrons and 0.53 for holes (root mean square), with the largest misses on wide gaps. Their differences between two substrates under one metal beat predicting none, though for electrons only narrowly without the gaps of over 5 eV, but those between two metals on one substrate didn't: they were 0.44 eV off against 0.38, though 70% of those measured at 0.2 eV or more had the right sign. The works were compared with those of 62 pairs, mostly from liquid drops on ceramics or glass and then raised by 28% (the median by which the solid metals' calculated surface energies exceed their liquids' measured surface tensions), and were 0.76 J/m² too high on average, most of all on nitrides, SiC and diamond, and their differences were worse than predicting none (1.04 against 0.54 J/m²). The dipole is unchecked. Where two metals' barriers were calculated to differ by 0.65 eV or more, the measured difference was typically a third of that, so a ranking of metals is the calculation's, and may not hold in real contacts. The 25 electron barriers that were calculated at 0.6 eV or less, with 1.5 eV or more for holes, were 0.5 eV too low on average. About a fifth of the library was added after this comparison: most of its magnets, ordered alloys and semimetals, every crystal of over 24 atoms, and those with Pr, Nd or a noble gas. Eleven electron barriers with those metals, seven of them Cr's, were then 0.77 eV off, or 0.43 without Cr on BN, which was 2.2 eV too low. Three more were stopped unfinished.", "properties": {"electron barrier": {"bar": "missed, with an error in a change of substrate of 0.63 eV, against a bar of 0.40 and 1.31 for predicting no change", "least_change_taken_as_resolved": "0.65 eV"}, "hole barrier": {"bar": "missed, with an error in a change of substrate of 0.80 eV, against a bar of 0.40 and 1.71 for predicting no change", "least_change_taken_as_resolved": "0.8 eV"}}, "failed": {"a barrier's change between two metals on one substrate": "an error of 0.44 eV, against a bar of 0.40 and 0.38 for predicting no change", "work of separation": "an error in a change of 1.04 J/m², against a bar of 0.45 and 0.54 for predicting no change"}}, "known_limit": "Against measurements of liquid metals on crystals with a gap, this method's works of separation did worse than predicting no change. They are those of ideal, clean faces, and can be many times the measured ones, above all on diamond, SiC and nitrides.", "warnings": ["Nothing tests how far the two crystals would react in time, or whether this interface could be grown. Other faces, endings or oxygen contents can give very different values."], "caution": "Some of these results are doubtful; see the notes after them.", "substrate": {"formula": "Si3N4", "space_group": "P6_3/m", "lattice_lengths_A": [7.597, 7.597, 2.903], "face": "(10-10)", "cells_in_the_ending": 1, "outer_planes_before_relaxing": "Si, N₃ at 0.6 Å, Si at 1.1 Å, Si at 1.5 Å", "on_the_relaxed_bare_face": "each element's outermost atom lies at a depth of 0.0 Å for N and 0.1 Å for Si", "hse06_gap_eV": 5.79, "r2scan_rvv10_gap_without_spin_orbit_coupling_eV": 4.97, "spin_orbit_coupling_included": false, "bare_ionisation_energy_eV": 7.53, "bare_electron_affinity_eV": 1.74}, "film": {"formula": "YSi2", "space_group": "I4_1/amd", "lattice_lengths_A": [3.953, 3.953, 14.593], "face": "(101)", "cells_in_the_ending": 1, "outer_planes_before_relaxing": "Y, Si at 0.6 Å, Si at 1.3 Å, Si at 1.6 Å", "on_the_relaxed_bare_face": "each element's outermost atom lies at a depth of 0.0 Å for Y and 0.3 Å for Si", "note": "The lattice lengths are the unstrained crystal's, and the bare levels the strained film's.", "bare_work_function_eV": 2.91}, "fit": "3 cells of YSi₂(101) on 4 of Si₃N₄(10-10), with [1-3-1] along [1-216], in 88.2 Å² and 240 atoms; the film is strained by +0.5% and −2.1% in the plane and +1.1% along its normal", "values": {"electron_barrier_eV": 3.7, "hole_barrier_eV": 2.1, "work_of_separation_J_per_m2": 2.63, "shortest_distance_across_A": 2.21, "interface_dipole_eV": -2.53}, "standard_errors": {}, "definitions": {"electron_barrier_eV": "The substrate's conduction edge less the Fermi level.", "hole_barrier_eV": "The Fermi level less the substrate's valence edge.", "work_of_separation_J_per_m2": "The energy to part the interface into two relaxed slabs, with the film still strained.", "shortest_distance_across_A": "The shortest distance between an atom of the substrate and one of the film.", "interface_dipole_eV": "How far joining raises the film's levels against the substrate's, from where a common vacuum level puts them."}, "search": ["the learned potential PET-MAD, with D3's dispersion, relaxed 48 placings of 3 pairs of endings, and has a work of separation of 2.80 J/m² for this one", "Si₃N₄ ends, before relaxing and in one cell of its face, in Si, N₃ at 0.6 Å, Si at 1.1 Å, Si at 1.5 Å", "YSi₂ ends, before relaxing and in one cell of its face, in Y, Si at 0.6 Å, Si at 1.3 Å, Si at 1.6 Å"], "other_endings": ["in the same DFT with YSi₂ ending in Si, Y at 0.6 Å, Y at 1.6 Å, Si at 2.2 Å, which ranks 0.21 J/m² behind: electron barrier 3.54 eV, hole barrier 2.25 eV, dipole −1.63 eV and work of separation 2.32 J/m², with a bare work function of 3.65 eV for YSi₂ and Y–N nearest across (its joined cell's furthest atom, of Y, moved 0.91 Å; less sure, for a field in a slab and states deep in a bare slab's gap)", "in the same DFT with YSi₂ ending in Si, Si at 0.3 Å, Si at 1.0 Å, Y at 1.6 Å, which ranks 0.48 J/m² behind: electron barrier 3.49 eV, hole barrier 2.30 eV, dipole −0.52 eV and work of separation 2.05 J/m², with a bare work function of 4.72 eV for YSi₂ and Si–N nearest across (its joined cell's furthest atom, of Si, moved 1.12 Å; less sure, for a field in a slab, states deep in a bare slab's gap and the start of a reaction or of mixing)"], "bonding": "shortest distance across 2.21 Å (Y–N, the film's atom first); contacts within 1.17 times their covalent radii and 0.7 Å of both atoms' shortest: Y–N 9.1 per nm² at 2.21–2.87 Å, Si–Si 4.5 per nm² at 2.34–2.43 Å", "structure": {"cell_A": [[5.805, 7.597, 0.0], [-5.805, 7.597, 0.0], [0.0, 0.0, 48.0]], "symbols": "Si N N N Si Si N N Si Si N N N Si Si N N N Si Si N N Si Si N N N Si Si N N N Si Si N N Si Si N N N Si Si N N N Si Si N N Si Si N N N Si Si N N N Si Si N N Si Si N N N Si Si N N N Si Si N N Si Si N N N Si Si N N N Si Si N N Si Si N N N Si Si N N N Si Si N N Si Si N N N Si Si N N N Si Si N N Si Si N N N Si Si N N N Si Si N N Si Si N N N Si Si N N N Si Si N N Si Si N N N Si Si N N N Si Si N N Si Si N N N Si Y Si Si Si Si Y Y Si Si Si Si Y Y Si Si Si Si Y Y Si Si Si Si Y Y Si Si Si Si Y Y Si Si Si Si Y Y Si Si Si Si Y Y Si Si Si Si Y Y Si Si Si Si Y Y Si Si Si Si Y Y Si Si Si Si Y Y Si Si Si Si Y", "substrate_atoms": 168, "positions_from_the_learned_potential_A": [[3.63, 7.37, 7.29], [-0.72, 11.39, 7.11], [-0.73, 14.16, 7.23], [-2.18, 8.99, 7.41], [-0.73, 9.93, 7.82], [-0.73, 12.61, 8.19], [3.63, 5.27, 9.14], [-0.73, 9.95, 9.57], [-2.18, 10.01, 10.52], [3.63, 5.4, 10.88], [-0.73, 13.83, 11.32], [-2.18, 8.61, 11.54], [-2.18, 11.4, 11.54], [-0.73, 7.81, 12.03], [-2.18, 11.18, 13.26], [5.08, 7.6, 13.74], [-0.73, 10.37, 13.76], [3.63, 5.17, 13.96], [-0.73, 13.6, 14.41], [-0.73, 8.97, 14.79], [-2.18, 9.0, 15.73], [-0.73, 13.79, 16.14], [3.63, 6.22, 17.08], [-2.18, 9.19, 17.46], [-0.73, 10.03, 17.91], [3.63, 4.82, 18.11], [-2.18, 7.6, 18.13], [-0.73, 11.61, 18.61], [3.63, 7.38, 19.84], [-0.72, 11.42, 20.32], [-0.72, 14.19, 20.38], [-2.17, 8.98, 20.51], [-0.73, 9.82, 20.94], [-0.72, 12.78, 21.39], [3.63, 5.23, 22.34], [-0.75, 10.03, 22.65], [-2.18, 10.01, 23.6], [3.63, 5.27, 24.08], [-0.72, 13.72, 24.57], [-2.12, 8.57, 24.66], [-2.18, 11.29, 24.69], [-0.64, 7.73, 25.0], [0.72, 7.37, 7.29], [2.18, 3.79, 7.11], [2.18, 6.57, 7.23], [0.73, 1.39, 7.41], [-3.63, 9.93, 7.82], [2.18, 5.01, 8.19], [0.73, 5.27, 9.14], [-3.63, 9.95, 9.57], [0.73, 2.41, 10.52], [0.72, 5.4, 10.88], [2.18, 6.23, 11.32], [0.73, 1.01, 11.54], [0.73, 3.8, 11.54], [-3.63, 7.81, 12.03], [0.73, 3.58, 13.26], [2.18, 7.6, 13.74], [-3.63, 10.37, 13.76], [0.73, 5.17, 13.96], [2.18, 6.0, 14.41], [-3.63, 8.97, 14.79], [0.73, 1.41, 15.73], [2.18, 6.19, 16.14], [0.73, 6.22, 17.08], [0.73, 1.59, 17.46], [-3.63, 10.03, 17.91], [0.73, 4.82, 18.11], [-5.08, 7.6, 18.13], [2.18, 4.01, 18.61], [0.73, 7.38, 19.84], [2.18, 3.81, 20.33], [2.18, 6.58, 20.36], [0.73, 1.38, 20.49], [-3.63, 9.79, 20.95], [2.17, 5.19, 21.38], [0.73, 5.21, 22.34], [-3.64, 9.88, 22.69], [0.73, 2.38, 23.63], [0.73, 5.23, 24.1], [2.18, 6.09, 24.58], [0.73, 0.99, 24.77], [0.72, 3.67, 24.71], [-3.58, 7.74, 25.16], [-5.08, 7.37, 7.29], [2.18, 11.39, 7.11], [-3.63, 6.57, 7.23], [0.73, 8.99, 7.41], [2.18, 9.93, 7.82], [-3.63, 5.01, 8.19], [0.73, 12.87, 9.14], [2.18, 9.95, 9.57], [0.73, 10.01, 10.52], [0.72, 13.0, 10.88], [-3.63, 6.23, 11.32], [0.73, 8.61, 11.54], [0.73, 11.4, 11.54], [2.18, 7.81, 12.03], [0.73, 11.18, 13.26], [-3.63, 7.6, 13.74], [2.18, 10.37, 13.76], [0.73, 12.77, 13.96], [-3.63, 6.0, 14.41], [2.18, 8.97, 14.79], [0.73, 9.0, 15.73], [-3.63, 6.19, 16.14], [0.73, 13.82, 17.08], [0.73, 9.19, 17.46], [2.18, 10.03, 17.91], [0.73, 12.42, 18.11], [0.73, 7.6, 18.13], [2.18, 11.61, 18.61], [-5.08, 7.38, 19.84], [2.17, 11.42, 20.32], [-3.63, 6.59, 20.38], [0.73, 8.98, 20.52], [2.18, 9.82, 20.94], [-3.63, 5.18, 21.39], [0.73, 12.77, 22.38], [2.2, 10.03, 22.65], [0.73, 10.03, 23.56], [0.73, 12.82, 24.14], [-3.63, 6.12, 24.57], [0.73, 8.44, 24.22], [0.73, 11.21, 24.84], [2.09, 7.73, 25.0], [-2.18, 7.37, 7.29], [-0.72, 3.79, 7.11], [-0.73, 6.57, 7.23], [3.63, 8.99, 7.41], [-0.73, 2.33, 7.82], [-0.73, 5.01, 8.19], [-2.18, 5.27, 9.14], [-0.73, 2.35, 9.57], [3.63, 10.01, 10.52], [-2.18, 5.4, 10.88], [-0.73, 6.23, 11.32], [3.63, 8.61, 11.54], [-2.18, 3.8, 11.54], [5.08, 7.81, 12.03], [-2.18, 3.58, 13.26], [-0.73, 7.6, 13.74], [-0.73, 2.78, 13.76], [-2.18, 5.17, 13.96], [-0.73, 6.0, 14.41], [-0.73, 1.38, 14.79], [3.63, 9.0, 15.73], [-0.73, 6.19, 16.14], [-2.18, 6.22, 17.08], [3.63, 9.19, 17.46], [-0.73, 2.43, 17.91], [-2.18, 4.82, 18.11], [3.63, 7.6, 18.13], [-0.73, 4.01, 18.61], [-2.18, 7.38, 19.84], [-0.73, 3.81, 20.33], [-0.72, 6.58, 20.36], [3.63, 8.98, 20.51], [-0.72, 2.2, 20.95], [-0.72, 5.19, 21.38], [-2.17, 5.23, 22.33], [-0.71, 2.28, 22.69], [3.64, 10.01, 23.6], [-2.17, 5.27, 24.08], [-0.73, 6.09, 24.58], [3.58, 8.57, 24.66], [-2.17, 3.7, 24.69], [5.04, 7.74, 25.16], [0.73, 2.86, 40.89], [0.73, 12.59, 40.63], [-5.07, 7.36, 40.18], [-3.14, 8.61, 39.65], [0.74, 11.01, 38.87], [-3.14, 5.78, 38.34], [0.73, 1.66, 37.34], [0.74, 11.67, 36.67], [0.74, 13.96, 36.08], [-3.13, 7.64, 35.74], [-3.13, 9.94, 35.11], [-3.13, 4.71, 34.46], [-5.07, 8.25, 33.5], [-3.14, 10.62, 32.86], [0.74, 12.92, 32.22], [-3.13, 6.61, 31.93], [-3.13, 8.91, 31.22], [2.68, 11.22, 30.64], [-5.07, 7.19, 29.78], [-3.09, 9.58, 28.92], [0.74, 11.85, 28.49], [-3.14, 5.51, 28.09], [-3.31, 7.74, 27.49], [0.74, 2.77, 26.73], [-1.2, 10.45, 40.89], [-1.2, 5.0, 40.63], [-1.2, 7.36, 40.18], [0.73, 8.61, 39.65], [-1.2, 3.41, 38.87], [0.73, 5.78, 38.34], [-1.2, 9.26, 37.34], [-1.2, 4.08, 36.67], [-1.2, 6.36, 36.08], [0.74, 7.64, 35.74], [0.74, 9.94, 35.11], [0.74, 4.71, 34.46], [-1.2, 8.25, 33.5], [0.73, 10.62, 32.86], [-1.2, 5.32, 32.22], [0.74, 6.61, 31.92], [0.74, 8.91, 31.21], [0.73, 3.65, 30.62], [-1.21, 7.19, 29.71], [0.73, 9.53, 28.87], [-1.16, 4.33, 28.35], [0.74, 5.65, 27.95], [0.72, 7.93, 27.03], [-1.08, 10.62, 26.46], [2.67, 10.45, 40.89], [2.67, 5.0, 40.63], [2.67, 7.36, 40.18], [4.61, 8.61, 39.65], [-3.13, 11.01, 38.87], [-1.2, 13.37, 38.34], [2.67, 9.26, 37.34], [2.67, 4.08, 36.67], [2.67, 6.36, 36.08], [4.61, 7.64, 35.74], [-1.2, 2.35, 35.11], [-1.2, 12.31, 34.46], [2.67, 8.25, 33.5], [-1.2, 3.02, 32.86], [2.67, 5.32, 32.22], [4.6, 6.61, 31.93], [4.61, 8.91, 31.22], [-1.21, 11.23, 30.64], [2.68, 7.19, 29.71], [-1.25, 1.99, 28.92], [2.63, 4.33, 28.35], [-1.19, 13.11, 28.09], [4.77, 7.75, 27.49], [2.54, 10.62, 26.46]], "relaxed_positions_A": [[3.63, 7.37, 7.29], [-0.72, 11.39, 7.11], [-0.73, 14.16, 7.23], [-2.18, 8.99, 7.41], [-0.73, 9.93, 7.82], [-0.73, 12.61, 8.19], [3.63, 5.27, 9.14], [-0.73, 9.95, 9.57], [-2.18, 10.01, 10.52], [3.63, 5.4, 10.88], [-0.73, 13.83, 11.32], [-2.18, 8.61, 11.54], [-2.18, 11.4, 11.54], [-0.73, 7.81, 12.03], [-2.18, 11.18, 13.26], [5.08, 7.6, 13.74], [-0.73, 10.37, 13.76], [3.63, 5.17, 13.96], [-0.73, 13.6, 14.41], [-0.73, 8.97, 14.79], [-2.18, 9.0, 15.73], [-0.73, 13.79, 16.14], [3.63, 6.22, 17.08], [-2.18, 9.19, 17.46], [-0.73, 10.03, 17.91], [3.63, 4.82, 18.11], [-2.18, 7.6, 18.13], [-0.73, 11.61, 18.61], [3.63, 7.38, 19.84], [-0.72, 11.42, 20.32], [-0.72, 14.18, 20.37], [-2.18, 8.98, 20.5], [-0.73, 9.82, 20.94], [-0.72, 12.78, 21.4], [3.63, 5.22, 22.34], [-0.75, 10.04, 22.65], [-2.18, 10.01, 23.61], [3.63, 5.26, 24.1], [-0.72, 13.73, 24.58], [-2.11, 8.57, 24.66], [-2.17, 11.29, 24.7], [-0.62, 7.73, 25.02], [0.72, 7.37, 7.29], [2.18, 3.79, 7.11], [2.18, 6.57, 7.23], [0.73, 1.39, 7.41], [-3.63, 9.93, 7.82], [2.18, 5.01, 8.19], [0.73, 5.27, 9.14], [-3.63, 9.95, 9.57], [0.73, 2.41, 10.52], [0.72, 5.4, 10.88], [2.18, 6.23, 11.32], [0.73, 1.01, 11.54], [0.73, 3.8, 11.54], [-3.63, 7.81, 12.03], [0.73, 3.58, 13.26], [2.18, 7.6, 13.74], [-3.63, 10.37, 13.76], [0.73, 5.17, 13.96], [2.18, 6.0, 14.41], [-3.63, 8.97, 14.79], [0.73, 1.41, 15.73], [2.18, 6.19, 16.14], [0.73, 6.22, 17.08], [0.73, 1.59, 17.46], [-3.63, 10.03, 17.91], [0.73, 4.82, 18.11], [-5.08, 7.6, 18.13], [2.18, 4.01, 18.61], [0.73, 7.38, 19.84], [2.18, 3.81, 20.33], [2.18, 6.58, 20.35], [0.73, 1.38, 20.49], [-3.63, 9.8, 20.96], [2.18, 5.19, 21.39], [0.73, 5.2, 22.35], [-3.64, 9.87, 22.69], [0.73, 2.37, 23.65], [0.73, 5.23, 24.11], [2.18, 6.09, 24.58], [0.73, 0.98, 24.81], [0.73, 3.66, 24.71], [-3.57, 7.74, 25.21], [-5.08, 7.37, 7.29], [2.18, 11.39, 7.11], [-3.63, 6.57, 7.23], [0.73, 8.99, 7.41], [2.18, 9.93, 7.82], [-3.63, 5.01, 8.19], [0.73, 12.87, 9.14], [2.18, 9.95, 9.57], [0.73, 10.01, 10.52], [0.72, 13.0, 10.88], [-3.63, 6.23, 11.32], [0.73, 8.61, 11.54], [0.73, 11.4, 11.54], [2.18, 7.81, 12.03], [0.73, 11.18, 13.26], [-3.63, 7.6, 13.74], [2.18, 10.37, 13.76], [0.73, 12.77, 13.96], [-3.63, 6.0, 14.41], [2.18, 8.97, 14.79], [0.73, 9.0, 15.73], [-3.63, 6.19, 16.14], [0.73, 13.82, 17.08], [0.73, 9.19, 17.46], [2.18, 10.03, 17.91], [0.73, 12.42, 18.11], [0.73, 7.6, 18.13], [2.18, 11.61, 18.61], [-5.08, 7.38, 19.84], [2.17, 11.42, 20.32], [-3.63, 6.58, 20.37], [0.73, 8.98, 20.5], [2.18, 9.82, 20.94], [-3.63, 5.18, 21.4], [0.73, 12.78, 22.38], [2.2, 10.04, 22.65], [0.73, 10.03, 23.56], [0.73, 12.82, 24.16], [-3.63, 6.13, 24.58], [0.73, 8.43, 24.19], [0.73, 11.21, 24.83], [2.07, 7.73, 25.02], [-2.18, 7.37, 7.29], [-0.72, 3.79, 7.11], [-0.73, 6.57, 7.23], [3.63, 8.99, 7.41], [-0.73, 2.33, 7.82], [-0.73, 5.01, 8.19], [-2.18, 5.27, 9.14], [-0.73, 2.35, 9.57], [3.63, 10.01, 10.52], [-2.18, 5.4, 10.88], [-0.73, 6.23, 11.32], [3.63, 8.61, 11.54], [-2.18, 3.8, 11.54], [5.08, 7.81, 12.03], [-2.18, 3.58, 13.26], [-0.73, 7.6, 13.74], [-0.73, 2.78, 13.76], [-2.18, 5.17, 13.96], [-0.73, 6.0, 14.41], [-0.73, 1.38, 14.79], [3.63, 9.0, 15.73], [-0.73, 6.19, 16.14], [-2.18, 6.22, 17.08], [3.63, 9.19, 17.46], [-0.73, 2.43, 17.91], [-2.18, 4.82, 18.11], [3.63, 7.6, 18.13], [-0.73, 4.01, 18.61], [-2.18, 7.38, 19.84], [-0.73, 3.81, 20.33], [-0.72, 6.58, 20.35], [3.63, 8.98, 20.5], [-0.72, 2.2, 20.96], [-0.72, 5.19, 21.39], [-2.17, 5.22, 22.34], [-0.71, 2.27, 22.69], [3.63, 10.01, 23.61], [-2.17, 5.26, 24.1], [-0.73, 6.09, 24.58], [3.56, 8.57, 24.66], [-2.18, 3.69, 24.7], [5.02, 7.74, 25.21], [0.72, 2.93, 40.87], [0.73, 12.67, 40.61], [-5.07, 7.44, 40.16], [-3.14, 8.69, 39.63], [0.73, 11.08, 38.86], [-3.14, 5.85, 38.32], [0.73, 1.74, 37.32], [0.73, 11.75, 36.65], [0.73, 14.04, 36.06], [-3.14, 7.72, 35.72], [-3.14, 10.02, 35.09], [-3.14, 4.79, 34.44], [-5.08, 8.33, 33.48], [-3.14, 10.7, 32.84], [0.73, 13.0, 32.2], [-3.13, 6.67, 31.88], [-3.14, 8.97, 31.21], [2.66, 11.29, 30.62], [-5.08, 7.28, 29.73], [-3.12, 9.65, 28.92], [0.73, 11.82, 28.46], [-3.17, 5.48, 28.06], [-3.16, 7.77, 27.52], [0.73, 2.74, 26.74], [-1.21, 10.53, 40.87], [-1.21, 5.07, 40.61], [-1.2, 7.44, 40.16], [0.73, 8.69, 39.63], [-1.21, 3.49, 38.86], [0.73, 5.85, 38.32], [-1.21, 9.34, 37.32], [-1.21, 4.15, 36.65], [-1.2, 6.44, 36.06], [0.73, 7.72, 35.72], [0.73, 10.02, 35.09], [0.73, 4.79, 34.44], [-1.21, 8.33, 33.48], [0.73, 10.7, 32.84], [-1.2, 5.4, 32.2], [0.73, 6.66, 31.9], [0.73, 8.96, 31.22], [0.73, 3.73, 30.63], [-1.19, 7.24, 29.7], [0.73, 9.5, 28.87], [-1.17, 4.36, 28.36], [0.73, 5.65, 27.96], [0.73, 7.97, 27.02], [-1.12, 10.54, 26.49], [2.66, 10.53, 40.87], [2.66, 5.07, 40.61], [2.67, 7.44, 40.16], [4.6, 8.69, 39.63], [-3.14, 11.08, 38.86], [-1.21, 13.45, 38.32], [2.66, 9.34, 37.32], [2.66, 4.15, 36.65], [2.67, 6.44, 36.06], [4.6, 7.72, 35.72], [-1.21, 2.42, 35.09], [-1.21, 12.39, 34.44], [2.66, 8.33, 33.48], [-1.21, 3.1, 32.84], [2.67, 5.4, 32.2], [4.59, 6.67, 31.88], [4.6, 8.97, 31.21], [-1.2, 11.29, 30.62], [2.65, 7.24, 29.7], [-1.23, 2.05, 28.92], [2.63, 4.36, 28.37], [-1.18, 13.07, 28.06], [4.62, 7.77, 27.52], [2.57, 10.54, 26.49]], "largest_force_eV_per_A": 0.063}, "notes_on_the_results": {"warnings": ["The slab of Si₃N₄ carries a field, by which its levels are put 0.21 eV higher at the interface than in its middle. The values are less sure for that.", "Alone, the slab of Si₃N₄ has states deep in its gap, as a face that isn't fully reconstructed does. Its bare levels, the dipole and the work may therefore be far from a real surface's, and so may the line-up where the crystals hardly bond."]}, "run_times": ["structure search with the learned potential PET-MAD and D3 (240 atoms): 1,463 s on 16 vCPUs (AMD EPYC).", "r²SCAN+rVV10 potentials and edges of a bulk crystal in our DFT code (14 atoms): 7 s on 16 vCPUs (AMD EPYC).", "HSE06 band edges of a bulk crystal in our DFT code (14 atoms): 12 s on 16 vCPUs (AMD EPYC).", "r²SCAN+rVV10 relaxation of a slab in our DFT code, 7 runs (72 to 240 atoms): 37 to 802 s each on 16 vCPUs (AMD EPYC, Intel Xeon).", "r²SCAN+rVV10 single point of a slab in our DFT code, 7 runs (72 to 240 atoms): 60 to 927 s each on 16 vCPUs (AMD EPYC, Intel Xeon)."]}